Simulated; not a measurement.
{"material": "amorphous Ge₃₂As₁₀Te₅₈", "family": "chalcogenide glasses", "design": {"Ge": 32, "As": 10, "Sb": 0, "Si": 0, "Ga": 0, "chalcogens": {"Te": 100}}, "nominal_atomic_percent": {"Ge": 32, "As": 10, "Te": 58.0}, "method": "One small cell of this glass, which a learned potential quenched from the melt. r²SCAN-D3 in the DFT code relaxed the atoms without spin, in a cell whose volume the potential had set, and HSE06 was run on the result. A gap lies between a cell's highest filled and lowest empty levels at Γ. The gap without tail states leaves about four orbitals per hundred atoms out of each band. The formation energy is from the elements' crystals, with no correction. The quench is many orders of magnitude faster than any real melt's, and the glass has no hydrogen or pores, so a deposited film may be denser or lighter. This composition may crystallise or unmix when it is really melted. In tests r²SCAN-D3 lowered the potential's resting cells by 20 to 75 meV/atom, so the potential's structures are approximate.", "check_against_measurements": "None of these values has been checked against measurements.", "atoms_in_the_cell": {"As": 8, "Ge": 26, "Te": 47}, "shows_crystalline_order": false, "formation_energy_ev_per_atom": 0.06, "r2scan_gap_ev": 0.567, "r2scan_gap_without_tail_states_ev": 1.017, "hse06_gap_ev": 0.832, "hse06_gap_without_tail_states_ev": 1.327, "relaxation": {"converged": true, "steps": 23, "energy_change_ev": -2.369, "largest_force_left_ev_per_angstrom": 0.056}, "structure_from_the_learned_potential": {"cubic_cell_side_angstrom": 13.903, "positions_angstrom": {"As": [[12.483, 1.509, 1.726], [4.023, 2.145, 8.776], [12.348, 12.329, 3.749], [8.135, 6.956, 6.421], [0.547, 5.663, 11.216], [2.452, 5.94, 9.597], [8.35, 10.899, 13.175], [12.818, 8.698, 2.775]], "Ge": [[6.944, 12.203, 9.122], [11.76, 13.713, 0.014], [6.01, 3.706, 11.766], [9.12, 1.337, 8.425], [0.82, 11.305, 0.633], [13.426, 6.901, 4.372], [8.302, 10.656, 10.652], [2.117, 10.964, 12.397], [11.459, 3.904, 8.389], [8.878, 9.572, 3.589], [0.6, 9.855, 6.908], [11.884, 12.865, 7.383], [5.374, 2.339, 1.371], [5.915, 7.25, 3.728], [3.408, 13.485, 3.338], [4.355, 3.521, 3.324], [2.027, 3.583, 8.974], [5.797, 9.959, 5.974], [3.172, 12.338, 7.063], [8.602, 1.566, 1.265], [4.783, 11.329, 10.256], [13.45, 5.25, 0.914], [12.528, 11.158, 11.619], [0.883, 6.273, 7.715], [4.512, 1.833, 6.34], [7.52, 7.013, 11.955]], "Te": [[12.846, 0.489, 5.335], [1.492, 13.752, 8.482], [11.927, 11.05, 0.345], [10.318, 2.006, 3.155], [4.459, 9.623, 12.417], [2.009, 11.658, 4.856], [1.776, 7.631, 5.61], [11.89, 7.302, 0.746], [12.072, 10.575, 5.724], [12.015, 3.326, 13.779], [7.528, 8.329, 9.731], [9.238, 13.2, 6.814], [8.423, 6.428, 3.818], [10.745, 10.811, 9.742], [11.48, 6.709, 6.095], [3.527, 10.029, 8.32], [5.894, 11.856, 13.472], [8.192, 8.424, 0.152], [1.753, 5.818, 13.539], [9.733, 12.264, 3.252], [9.207, 3.554, 7.041], [11.379, 1.604, 9.704], [5.541, 13.283, 6.335], [6.216, 3.409, 5.16], [10.938, 5.923, 10.058], [8.513, 9.633, 6.385], [0.512, 9.449, 11.017], [7.461, 3.88, 0.85], [1.572, 13.688, 1.353], [0.06, 4.578, 3.356], [0.635, 3.006, 11.098], [13.397, 13.641, 11.838], [9.416, 0.412, 12.971], [6.59, 0.142, 2.166], [5.724, 4.083, 9.061], [12.803, 7.911, 8.327], [2.958, 13.121, 10.975], [9.018, 4.832, 11.785], [0.094, 3.761, 7.068], [7.191, 0.706, 10.126], [1.42, 9.261, 2.128], [4.118, 2.202, 13.034], [6.086, 9.869, 3.198], [4.01, 5.991, 2.459], [2.492, 1.95, 4.596], [5.102, 6.15, 12.309], [5.421, 7.174, 6.333]]}}, "structure_relaxed_by_dft": {"cubic_cell_side_angstrom": 13.903, "positions_angstrom": {"As": [[12.649, 1.676, 1.706], [3.862, 2.097, 8.722], [12.577, 12.506, 4.238], [8.195, 7.125, 6.359], [0.595, 5.573, 11.246], [2.415, 5.902, 9.494], [8.374, 10.916, 12.944], [13.537, 8.854, 2.483]], "Ge": [[7.078, 12.263, 8.823], [11.744, 13.752, 0.234], [5.987, 3.822, 11.788], [9.09, 1.393, 8.501], [1.013, 11.468, 0.667], [13.448, 7.025, 4.138], [8.299, 10.698, 10.453], [2.144, 11.08, 12.347], [11.307, 3.967, 8.709], [8.815, 9.286, 3.354], [0.372, 9.906, 7.222], [11.633, 12.781, 7.781], [5.447, 2.291, 1.339], [6.01, 6.719, 3.487], [3.482, 13.454, 3.441], [4.317, 3.362, 3.283], [1.805, 3.549, 8.831], [5.514, 9.838, 5.45], [2.892, 12.201, 6.887], [8.725, 1.707, 1.616], [4.86, 11.528, 10.012], [13.54, 5.288, 0.801], [12.422, 10.7, 12.176], [0.598, 6.472, 7.901], [4.333, 1.837, 6.322], [7.553, 6.906, 11.74]], "Te": [[13.156, 0.549, 5.968], [1.093, 13.561, 8.281], [11.337, 11.356, 1.268], [10.66, 2.082, 3.339], [4.563, 9.836, 12.115], [1.858, 11.554, 4.582], [1.569, 7.697, 5.742], [12.136, 7.496, 0.755], [11.973, 10.576, 5.884], [12.025, 3.398, 13.704], [7.46, 8.36, 9.575], [9.141, 13.371, 6.731], [8.829, 6.283, 3.884], [10.866, 10.666, 9.918], [11.258, 6.88, 5.611], [3.629, 10.041, 8.185], [5.956, 11.812, 13.558], [8.674, 8.419, 13.607], [1.925, 5.597, 13.537], [9.803, 12.299, 3.356], [9.14, 3.709, 7.25], [11.423, 1.555, 9.735], [5.258, 13.28, 6.351], [6.082, 3.429, 5.261], [11.173, 5.797, 10.55], [8.273, 9.798, 6.064], [0.641, 9.479, 10.979], [7.44, 3.956, 1.231], [2.3, 13.803, 1.094], [0.045, 4.632, 3.284], [0.52, 2.902, 11.002], [13.328, 13.299, 12.134], [9.499, 0.763, 13.202], [6.714, 0.175, 2.348], [5.371, 4.118, 9.114], [12.612, 8.12, 8.518], [2.833, 13.16, 10.79], [8.711, 4.507, 11.442], [13.553, 4.091, 7.128], [7.272, 0.631, 10.202], [2.101, 9.09, 1.678], [4.324, 2.053, 12.926], [6.088, 9.289, 2.703], [3.604, 5.776, 2.709], [2.374, 1.967, 4.5], [5.177, 6.234, 12.51], [5.492, 7.125, 6.144]]}}, "run_times": ["a learned potential's quench at 0.5 K/ps in LAMMPS, 4 melts to a run, 4 runs (400 atoms): 4,160 to 6,607 s each on 4 vCPUs (AMD EPYC, Intel Xeon).", "a learned potential's quench of 6 small cells in LAMMPS (81 atoms): 274 s on 4 vCPUs (AMD EPYC).", "r²SCAN-D3 relaxation, 6 runs (79 to 81 atoms): 197 to 594 s each on 16 vCPUs (AMD EPYC, Intel Xeon).", "r²SCAN-D3 single point, 6 runs (79 to 81 atoms): 8 to 18 s each on 16 vCPUs (AMD EPYC, Intel Xeon).", "HSE06 single point, 6 runs (79 to 81 atoms): 29 to 59 s each on 16 vCPUs (AMD EPYC)."]}